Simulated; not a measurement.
{"material": "Fm-3m MgO(100) on R-3m Ba₂PCl(10-14)", "family": "junctions of semiconductors and insulators", "design": {"substrate": "Ba2PCl", "film": "MgO", "fit": 1}, "method": "One abrupt interface between two stoichiometric slabs in vacuum, at 0 K, with the film strained to the substrate. Indices are on the axes of each space group's standard setting. Each crystal was relaxed beforehand in r²SCAN+rVV10 in VASP. The learned potential PET-MAD ranked its faces and endings, and with D3 chose the arrangement, and but for magnetic metals and some other magnets set the film's thinning and inner displacements and each slab's far face, which DFT holds as they are. r²SCAN+rVV10 in our DFT code (PAW, 480 eV, dipole correction) relaxed up to 6 Å on each side of the interface, and the same atoms of each slab alone, for up to three pairs of endings. The values are those of the pair with the highest work of separation less the cost of its two cuts, which is the potential's less what the bare slabs gain in DFT. Band edges are those of the unstrained bulk crystals in HSE06, plus any spin–orbit shift from r²SCAN in VASP, lined up by the atoms' potentials in each slab's middle, and followed to the interface along any field there.", "check_against_measurements": {"summary": "The valence offsets were compared with published measurements on 103 pairs, whatever face was measured, and the conduction offsets on 40, many of them derived from measured gaps. They were 0.91 and 0.93 eV off (root mean square). Half of the valence offsets were within 0.38 eV, but 19 missed by over 1 eV, and the worst by 3.9 eV. Sorted afterwards, those with a face that is said to be made neutral by a partly filled plane, or with a warning of a field, did no better than predicting no change, and those with a gap of over 6 eV were about 1.2 eV off. The work and the dipole are unchecked. About a fifth of the library was added after this comparison: most of its magnets, ordered alloys and semimetals, every crystal of over 24 atoms, and those with Pr, Nd or a noble gas.", "properties": {"valence offset": {"bar": "missed, with a mean error in a change of 0.92 eV, against a bar of 0.35 and 1.76 for predicting no change", "least_change_taken_as_resolved": "0.95 eV"}, "conduction offset": {"bar": "missed, with a mean error in a change of 0.70 eV, against a bar of 0.35 and 1.42 for predicting no change", "least_change_taken_as_resolved": "0.95 eV"}}}, "known_limit": "Our DFT code often warns that a k-mesh, which is shifted off Γ, lacks the crystal's symmetry. For 107 bulk crystals with that warning, the HSE06 gaps were within 0.1 eV of VASP's. Its effect on the slabs is untested.", "warnings": ["Nothing tests how far the two crystals would react in time, or whether this interface could be grown. Other faces, endings or oxygen contents can give very different values."], "substrate": {"formula": "Ba2PCl", "space_group": "R-3m", "lattice_lengths_A": [4.645, 4.645, 22.327], "face": "(10-14)", "cells_in_the_ending": 1, "outer_planes_before_relaxing": "Ba₂PCl, Ba₂PCl at 3.4 Å", "on_the_relaxed_bare_face": "each element's outermost atom lies at a depth of 0.0 Å for Ba, 0.1 Å for Cl and 0.1 Å for P", "hse06_gap_eV": 1.82, "r2scan_rvv10_gap_without_spin_orbit_coupling_eV": 1.33, "spin_orbit_coupling_included": true, "bare_ionisation_energy_eV": 3.66, "bare_electron_affinity_eV": 1.84}, "film": {"formula": "MgO", "space_group": "Fm-3m", "lattice_lengths_A": [4.185, 4.185, 4.185], "face": "(100)", "cells_in_the_ending": 1, "outer_planes_before_relaxing": "MgO, MgO at 2.1 Å", "on_the_relaxed_bare_face": "each element's outermost atom lies at a depth of 0.0 Å for O and 0.0 Å for Mg", "note": "The lattice lengths are the unstrained crystal's, and the bare levels the strained film's.", "hse06_gap_eV": 6.69, "r2scan_rvv10_gap_without_spin_orbit_coupling_eV": 5.78, "spin_orbit_coupling_included": false, "bare_ionisation_energy_eV": 6.25, "bare_electron_affinity_eV": -0.45}, "fit": "10 cells of MgO(100) on 2 of Ba₂PCl(10-14), with [021] along [20-2-1], in 85.2 Å² and 236 atoms; the film is strained by −0.7% and −2.0% in the plane and +1.0% along its normal", "values": {"valence_offset_eV": -2.56, "conduction_offset_eV": 2.31, "work_of_separation_J_per_m2": 0.45, "shortest_distance_across_A": 2.82, "interface_dipole_eV": 0.02, "alignment": "straddling (type I), with the lower conduction edge in Ba₂PCl and the higher valence edge in Ba₂PCl"}, "standard_errors": {}, "definitions": {"valence_offset_eV": "The film's valence edge less the substrate's.", "conduction_offset_eV": "The film's conduction edge less the substrate's.", "work_of_separation_J_per_m2": "The energy to part the interface into two relaxed slabs, with the film still strained.", "shortest_distance_across_A": "The shortest distance between an atom of the substrate and one of the film.", "interface_dipole_eV": "How far joining raises the film's levels against the substrate's, from where a common vacuum level puts them."}, "search": ["the learned potential PET-MAD, with D3's dispersion, relaxed 32 placings, and has a work of separation of 0.50 J/m² for this one", "Ba₂PCl ends, before relaxing and in one cell of its face, in Ba₂PCl, Ba₂PCl at 3.4 Å", "MgO ends, before relaxing and in one cell of its face, in MgO, MgO at 2.1 Å"], "other_endings": [], "bonding": "shortest distance across 2.82 Å (Mg–P, the film's atom first); contacts within 1.17 times their covalent radii and 0.7 Å of both atoms' shortest: Mg–P 1.2 per nm² at 2.82 Å, O–Ba 4.7 per nm² at 2.94–3.27 Å, Mg–Ba 8.2 per nm² at 3.33–3.84 Å", "structure": {"cell_A": [[0.0, 9.173, 0.0], [-9.289, 0.0, 0.0], [0.0, 0.0, 53.76]], "symbols": "Ba P Cl Ba Ba P Cl Ba Ba P Cl Ba Ba P Cl Ba Ba P Cl Ba Ba P Cl Ba Ba P Cl Ba Ba P Cl Ba Ba P Cl Ba Ba P Cl Ba Ba P Cl Ba Ba P Cl Ba Ba P Cl Ba Ba P Cl Ba Mg O Mg O Mg O Mg O Mg O Mg O Mg O Mg O Mg O Mg O Mg O Mg O Mg O Mg O Mg O Mg O Mg O Mg O Mg O Mg O Mg O Mg O Mg O Mg O Mg O Mg O Mg O Mg O Mg O Mg O Mg O Mg O Mg O Mg O Mg O Mg O Mg O Mg O Mg O Mg O Mg O Mg O Mg O Mg O Mg O Mg O Mg O Mg O Mg O Mg O Mg O Mg O Mg O Mg O Mg O Mg O Mg O Mg O Mg O Mg O Mg O Mg O Mg O Mg O Mg O Mg O Mg O Mg O Mg O Mg O Mg O Mg O Mg O Mg O Mg O Mg O Mg O Mg O Mg O Mg O Mg O Mg O Mg O Mg O Mg O Mg O Mg O Mg O Mg O Mg O", "substrate_atoms": 56, "positions_from_the_learned_potential_A": [[-2.32, 2.25, 7.07], [-4.65, 4.26, 7.19], [-4.64, 8.94, 7.17], [-2.33, 6.43, 7.24], [-4.65, 4.47, 10.28], [-2.32, 6.61, 10.37], [-2.32, 2.02, 10.33], [-9.29, 8.75, 10.48], [-2.32, 6.79, 13.55], [-4.64, 8.94, 13.65], [-4.64, 4.35, 13.65], [-2.32, 1.92, 13.75], [-4.64, 9.14, 16.81], [-2.32, 2.12, 16.91], [-2.32, 6.71, 16.91], [-0.0, 4.27, 17.02], [-2.32, 2.32, 20.07], [-4.64, 4.47, 20.18], [-4.64, 9.06, 20.18], [-2.32, 6.62, 20.28], [-4.64, 4.68, 23.32], [-2.31, 6.81, 23.45], [-2.34, 2.22, 23.52], [-0.01, 8.95, 23.55], [-2.28, 6.95, 26.56], [-4.58, 9.11, 26.78], [-4.78, 4.55, 26.67], [-2.37, 2.02, 26.74], [-6.97, 2.25, 7.07], [-0.0, 4.26, 7.19], [-9.28, 8.94, 7.17], [-6.97, 6.43, 7.24], [-0.0, 4.47, 10.28], [-6.97, 6.61, 10.37], [-6.97, 2.02, 10.33], [-4.64, 8.75, 10.48], [-6.97, 6.79, 13.55], [-9.29, 8.94, 13.65], [-9.29, 4.35, 13.65], [-6.97, 1.92, 13.75], [-9.29, 9.14, 16.81], [-6.97, 2.12, 16.91], [-6.97, 6.71, 16.91], [-4.64, 4.27, 17.02], [-6.97, 2.32, 20.07], [-9.29, 4.47, 20.18], [-9.29, 9.06, 20.18], [-6.97, 6.62, 20.28], [-9.28, 4.66, 23.32], [-6.97, 6.83, 23.44], [-6.93, 2.21, 23.49], [-4.62, 8.93, 23.56], [-7.0, 6.94, 26.54], [-0.03, 0.02, 26.72], [-9.14, 4.4, 26.57], [-6.92, 2.08, 26.66], [-1.61, 3.05, 46.68], [-9.04, 2.13, 46.69], [-9.04, 2.13, 44.57], [-1.61, 3.05, 44.56], [-7.18, 1.22, 42.47], [-9.04, 2.13, 42.45], [-9.04, 2.13, 40.35], [-8.11, 3.97, 40.35], [-1.6, 3.05, 38.24], [-9.04, 2.13, 38.24], [-9.04, 2.13, 36.12], [-0.68, 0.3, 36.12], [-1.61, 3.05, 34.01], [-9.04, 2.14, 34.03], [-9.05, 2.11, 31.9], [-1.61, 3.04, 31.92], [-1.58, 3.07, 29.89], [-9.02, 2.15, 29.78], [-8.11, 3.97, 46.68], [-6.25, 3.05, 46.69], [-6.25, 3.05, 44.57], [-8.11, 3.97, 44.56], [-4.39, 2.13, 42.47], [-6.25, 3.05, 42.45], [-6.25, 3.05, 40.35], [-5.32, 4.89, 40.35], [-8.11, 3.97, 38.24], [-6.25, 3.05, 38.24], [-6.25, 3.05, 36.12], [-7.18, 1.22, 36.12], [-8.11, 3.97, 34.01], [-6.24, 3.06, 34.02], [-6.25, 3.06, 31.9], [-8.1, 3.97, 31.9], [-8.13, 3.99, 29.78], [-6.28, 3.02, 29.65], [-5.32, 4.89, 46.68], [-3.47, 3.97, 46.69], [-3.47, 3.97, 44.57], [-5.32, 4.89, 44.56], [-1.61, 3.05, 42.47], [-3.46, 3.97, 42.45], [-3.46, 3.97, 40.35], [-2.53, 5.8, 40.35], [-5.32, 4.89, 38.24], [-3.46, 3.97, 38.24], [-3.46, 3.97, 36.12], [-4.39, 2.13, 36.12], [-5.32, 4.89, 34.01], [-3.47, 3.97, 34.02], [-3.48, 3.96, 31.91], [-5.33, 4.88, 31.88], [-5.31, 4.87, 29.69], [-3.45, 3.95, 29.78], [-0.68, 0.3, 46.68], [-8.11, 8.56, 46.69], [-8.11, 8.56, 44.57], [-0.68, 0.3, 44.56], [-6.25, 7.64, 42.47], [-8.11, 8.56, 42.45], [-8.11, 8.56, 40.35], [-7.18, 1.22, 40.35], [-0.68, 0.3, 38.24], [-8.11, 8.56, 38.24], [-8.11, 8.56, 36.12], [-9.04, 6.72, 36.12], [-0.68, 0.3, 34.01], [-8.11, 8.56, 34.03], [-8.14, 8.56, 31.92], [-0.69, 0.3, 31.93], [-0.62, 0.27, 29.41], [-8.08, 8.53, 29.86], [-7.18, 1.22, 46.68], [-5.32, 0.3, 46.69], [-5.32, 0.3, 44.57], [-7.18, 1.22, 44.56], [-3.46, 8.56, 42.47], [-5.32, 0.3, 42.45], [-5.32, 0.3, 40.35], [-4.39, 2.13, 40.35], [-7.18, 1.22, 38.24], [-5.32, 0.3, 38.24], [-5.32, 0.3, 36.12], [-6.25, 7.64, 36.12], [-7.18, 1.22, 34.02], [-5.32, 0.3, 34.03], [-5.3, 0.29, 31.94], [-7.19, 1.23, 31.95], [-7.2, 1.18, 29.9], [-5.36, 0.32, 29.93], [-4.39, 2.13, 46.68], [-2.54, 1.22, 46.69], [-2.54, 1.22, 44.57], [-4.39, 2.13, 44.56], [-0.68, 0.3, 42.47], [-2.53, 1.22, 42.45], [-2.53, 1.22, 40.35], [-1.6, 3.05, 40.35], [-4.39, 2.13, 38.24], [-2.53, 1.22, 38.24], [-2.53, 1.22, 36.12], [-3.46, 8.56, 36.12], [-4.39, 2.13, 34.01], [-2.54, 1.22, 34.02], [-2.52, 1.19, 31.86], [-4.39, 2.14, 31.91], [-4.41, 2.11, 29.79], [-2.52, 1.27, 29.63], [-9.04, 6.72, 46.68], [-7.18, 5.8, 46.69], [-7.18, 5.8, 44.57], [-9.04, 6.72, 44.56], [-5.32, 4.89, 42.47], [-7.18, 5.8, 42.45], [-7.18, 5.8, 40.35], [-6.25, 7.64, 40.35], [-9.04, 6.72, 38.24], [-7.18, 5.8, 38.24], [-7.18, 5.8, 36.12], [-8.11, 3.97, 36.12], [-9.04, 6.73, 34.01], [-7.18, 5.8, 34.02], [-7.17, 5.8, 31.9], [-9.04, 6.72, 31.91], [-9.05, 6.74, 29.81], [-7.18, 5.82, 29.67], [-6.25, 7.64, 46.68], [-4.39, 6.72, 46.69], [-4.39, 6.72, 44.57], [-6.25, 7.64, 44.56], [-2.54, 5.8, 42.47], [-4.39, 6.72, 42.45], [-4.39, 6.72, 40.35], [-3.46, 8.56, 40.35], [-6.25, 7.64, 38.24], [-4.39, 6.72, 38.24], [-4.39, 6.72, 36.12], [-5.32, 4.89, 36.12], [-6.25, 7.63, 34.02], [-4.39, 6.72, 34.02], [-4.39, 6.73, 31.89], [-6.25, 7.62, 31.94], [-6.22, 7.66, 29.86], [-4.39, 6.71, 29.76], [-3.47, 8.56, 46.68], [-1.61, 7.64, 46.69], [-1.61, 7.64, 44.57], [-3.46, 8.56, 44.56], [-9.04, 6.72, 42.47], [-1.61, 7.64, 42.45], [-1.6, 7.64, 40.35], [-0.68, 0.3, 40.35], [-3.46, 8.56, 38.24], [-1.6, 7.64, 38.24], [-1.6, 7.64, 36.12], [-2.53, 5.8, 36.12], [-3.46, 8.55, 34.01], [-1.6, 7.64, 34.03], [-1.62, 7.68, 31.85], [-3.46, 8.56, 31.92], [-3.53, 8.59, 29.53], [-1.64, 7.61, 29.68], [-2.54, 5.8, 46.68], [-0.68, 4.89, 46.69], [-0.68, 4.89, 44.57], [-2.54, 5.8, 44.56], [-8.11, 3.97, 42.47], [-0.68, 4.89, 42.45], [-0.68, 4.89, 40.35], [-9.04, 6.72, 40.35], [-2.53, 5.8, 38.24], [-0.68, 4.89, 38.24], [-0.68, 4.89, 36.12], [-1.6, 3.05, 36.12], [-2.53, 5.81, 34.01], [-0.68, 4.88, 34.02], [-0.67, 4.89, 31.92], [-2.54, 5.81, 31.92], [-2.55, 5.79, 29.88], [-0.69, 4.9, 29.82]], "relaxed_positions_A": [[-2.32, 2.25, 7.07], [-4.65, 4.26, 7.19], [-4.64, 8.94, 7.17], [-2.33, 6.43, 7.24], [-4.65, 4.47, 10.28], [-2.32, 6.61, 10.37], [-2.32, 2.02, 10.33], [-9.29, 8.75, 10.48], [-2.32, 6.79, 13.55], [-4.64, 8.94, 13.65], [-4.64, 4.35, 13.65], [-2.32, 1.92, 13.75], [-4.64, 9.14, 16.81], [-2.32, 2.12, 16.91], [-2.32, 6.71, 16.91], [0.0, 4.27, 17.02], [-2.32, 2.32, 20.07], [-4.64, 4.47, 20.18], [-4.64, 9.06, 20.18], [-2.32, 6.62, 20.28], [-4.64, 4.67, 23.34], [-2.31, 6.81, 23.44], [-2.34, 2.23, 23.47], [-0.01, 8.97, 23.55], [-2.29, 6.97, 26.61], [-4.59, 9.15, 26.71], [-4.73, 4.52, 26.6], [-2.35, 2.05, 26.79], [-6.97, 2.25, 7.07], [-0.0, 4.26, 7.19], [-9.28, 8.94, 7.17], [-6.97, 6.43, 7.24], [-0.0, 4.47, 10.28], [-6.97, 6.61, 10.37], [-6.97, 2.02, 10.33], [-4.64, 8.75, 10.48], [-6.97, 6.79, 13.55], [-9.29, 8.94, 13.65], [-9.29, 4.35, 13.65], [-6.97, 1.92, 13.75], [-9.29, 9.14, 16.81], [-6.97, 2.12, 16.91], [-6.97, 6.71, 16.91], [-4.64, 4.27, 17.02], [-6.97, 2.32, 20.07], [-9.29, 4.47, 20.18], [-9.29, 9.06, 20.18], [-6.97, 6.62, 20.28], [-9.28, 4.66, 23.33], [-6.97, 6.83, 23.44], [-6.94, 2.22, 23.49], [-4.62, 8.95, 23.56], [-6.98, 6.96, 26.59], [-0.04, 0.03, 26.67], [-9.19, 4.44, 26.56], [-6.93, 2.11, 26.74], [-1.61, 3.05, 46.7], [-9.04, 2.14, 46.72], [-9.04, 2.14, 44.6], [-1.61, 3.05, 44.58], [-7.18, 1.22, 42.49], [-9.04, 2.14, 42.47], [-9.04, 2.14, 40.37], [-8.11, 3.97, 40.37], [-1.61, 3.05, 38.26], [-9.04, 2.14, 38.26], [-9.04, 2.14, 36.15], [-0.68, 0.3, 36.15], [-1.61, 3.05, 34.03], [-9.04, 2.14, 34.03], [-9.05, 2.12, 31.91], [-1.61, 3.05, 31.93], [-1.58, 3.07, 29.9], [-9.02, 2.15, 29.76], [-8.11, 3.97, 46.7], [-6.26, 3.05, 46.72], [-6.26, 3.05, 44.6], [-8.11, 3.97, 44.58], [-4.4, 2.14, 42.49], [-6.25, 3.05, 42.47], [-6.25, 3.05, 40.37], [-5.32, 4.89, 40.37], [-8.11, 3.97, 38.26], [-6.25, 3.05, 38.26], [-6.25, 3.05, 36.15], [-7.18, 1.22, 36.15], [-8.11, 3.97, 34.03], [-6.25, 3.06, 34.03], [-6.25, 3.06, 31.92], [-8.1, 3.98, 31.89], [-8.13, 3.99, 29.78], [-6.28, 3.03, 29.62], [-5.33, 4.89, 46.7], [-3.47, 3.97, 46.72], [-3.47, 3.97, 44.6], [-5.33, 4.89, 44.58], [-1.61, 3.05, 42.49], [-3.47, 3.97, 42.47], [-3.47, 3.97, 40.37], [-2.54, 5.81, 40.37], [-5.32, 4.89, 38.26], [-3.47, 3.97, 38.26], [-3.47, 3.97, 36.15], [-4.4, 2.14, 36.15], [-5.32, 4.89, 34.03], [-3.47, 3.98, 34.03], [-3.48, 3.97, 31.92], [-5.33, 4.88, 31.87], [-5.31, 4.88, 29.71], [-3.45, 3.95, 29.76], [-0.68, 0.3, 46.7], [-8.11, 8.56, 46.72], [-8.11, 8.56, 44.6], [-0.68, 0.3, 44.58], [-6.26, 7.64, 42.49], [-8.11, 8.56, 42.47], [-8.11, 8.56, 40.37], [-7.18, 1.22, 40.37], [-0.68, 0.3, 38.26], [-8.11, 8.56, 38.26], [-8.11, 8.56, 36.15], [-9.04, 6.72, 36.15], [-0.69, 0.3, 34.03], [-8.11, 8.56, 34.03], [-8.14, 8.56, 31.92], [-0.69, 0.3, 31.92], [-0.61, 0.27, 29.42], [-8.08, 8.53, 29.84], [-7.19, 1.22, 46.7], [-5.33, 0.3, 46.72], [-5.33, 0.3, 44.6], [-7.19, 1.22, 44.58], [-3.47, 8.56, 42.49], [-5.33, 0.3, 42.47], [-5.32, 0.3, 40.37], [-4.4, 2.14, 40.37], [-7.18, 1.22, 38.26], [-5.32, 0.3, 38.26], [-5.32, 0.3, 36.15], [-6.25, 7.64, 36.15], [-7.19, 1.22, 34.04], [-5.32, 0.3, 34.03], [-5.3, 0.3, 31.94], [-7.19, 1.24, 31.95], [-7.2, 1.18, 29.93], [-5.36, 0.32, 29.92], [-4.4, 2.14, 46.7], [-2.54, 1.22, 46.72], [-2.54, 1.22, 44.6], [-4.4, 2.14, 44.58], [-0.68, 0.3, 42.49], [-2.54, 1.22, 42.47], [-2.54, 1.22, 40.37], [-1.61, 3.05, 40.37], [-4.4, 2.14, 38.26], [-2.54, 1.22, 38.26], [-2.54, 1.22, 36.15], [-3.47, 8.56, 36.15], [-4.39, 2.14, 34.03], [-2.54, 1.22, 34.03], [-2.52, 1.19, 31.87], [-4.39, 2.15, 31.9], [-4.42, 2.12, 29.8], [-2.52, 1.27, 29.62], [-9.04, 6.72, 46.7], [-7.19, 5.81, 46.72], [-7.19, 5.81, 44.6], [-9.04, 6.72, 44.58], [-5.33, 4.89, 42.49], [-7.18, 5.81, 42.47], [-7.18, 5.81, 40.37], [-6.25, 7.64, 40.37], [-9.04, 6.72, 38.26], [-7.18, 5.81, 38.26], [-7.18, 5.81, 36.15], [-8.11, 3.97, 36.15], [-9.05, 6.73, 34.03], [-7.18, 5.8, 34.03], [-7.18, 5.81, 31.91], [-9.04, 6.72, 31.91], [-9.05, 6.74, 29.81], [-7.18, 5.82, 29.65], [-6.26, 7.64, 46.7], [-4.4, 6.72, 46.72], [-4.4, 6.72, 44.6], [-6.26, 7.64, 44.58], [-2.54, 5.81, 42.49], [-4.4, 6.72, 42.47], [-4.4, 6.72, 40.37], [-3.47, 8.56, 40.37], [-6.25, 7.64, 38.26], [-4.4, 6.72, 38.26], [-4.4, 6.72, 36.15], [-5.32, 4.89, 36.15], [-6.25, 7.64, 34.03], [-4.4, 6.72, 34.03], [-4.39, 6.74, 31.9], [-6.25, 7.62, 31.94], [-6.23, 7.67, 29.88], [-4.4, 6.71, 29.76], [-3.47, 8.56, 46.7], [-1.61, 7.64, 46.72], [-1.61, 7.64, 44.6], [-3.47, 8.56, 44.58], [-9.04, 6.72, 42.49], [-1.61, 7.64, 42.47], [-1.61, 7.64, 40.37], [-0.68, 0.3, 40.37], [-3.47, 8.56, 38.26], [-1.61, 7.64, 38.26], [-1.61, 7.64, 36.15], [-2.54, 5.81, 36.15], [-3.46, 8.56, 34.03], [-1.61, 7.64, 34.03], [-1.62, 7.68, 31.86], [-3.46, 8.56, 31.9], [-3.53, 8.6, 29.59], [-1.64, 7.61, 29.66], [-2.54, 5.81, 46.7], [-0.68, 4.89, 46.72], [-0.68, 4.89, 44.6], [-2.54, 5.81, 44.58], [-8.11, 3.97, 42.49], [-0.68, 4.89, 42.47], [-0.68, 4.89, 40.37], [-9.04, 6.72, 40.37], [-2.54, 5.81, 38.26], [-0.68, 4.89, 38.26], [-0.68, 4.89, 36.15], [-1.61, 3.05, 36.15], [-2.54, 5.81, 34.03], [-0.68, 4.89, 34.03], [-0.67, 4.9, 31.93], [-2.54, 5.81, 31.92], [-2.55, 5.79, 29.89], [-0.69, 4.9, 29.82]], "largest_force_eV_per_A": 0.034}, "run_times": ["structure search with the learned potential PET-MAD and D3 (236 atoms): 332 s on 16 vCPUs (AMD EPYC).", "r²SCAN+rVV10 potentials and edges of a bulk crystal in our DFT code, 2 runs (2 to 4 atoms): 6 s each on 16 vCPUs (AMD EPYC, Intel Xeon).", "HSE06 band edges of a bulk crystal in our DFT code, 2 runs (2 to 4 atoms): 4 to 13 s each on 16 vCPUs (AMD EPYC, Intel Xeon).", "r²SCAN+rVV10 relaxation of a slab in our DFT code, 3 runs (56 to 236 atoms): 48 to 1,182 s each on 16 vCPUs (AMD EPYC, Intel Xeon).", "r²SCAN+rVV10 single point of a slab in our DFT code, 3 runs (56 to 236 atoms): 24 to 163 s each on 16 vCPUs (AMD EPYC, Intel Xeon)."]}